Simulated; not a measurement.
{"subject": "Segregation of Ta to the Σ9 (114)[1-10] symmetric tilt boundary of Rh (fcc)", "series": ["Guests at the Σ9 (114)[1-10] symmetric tilt boundary of Rh (fcc), in which the guest changes", "Ta at the grain boundaries of Rh (fcc), in which the boundary changes", "Ta at the Σ9 (114)[1-10] symmetric tilt boundary of fcc metals, in which the host changes"], "method": "Plane-wave PAW r²SCAN, at a cutoff of 450 eV, with no spin–orbit coupling, zero-point energy or entropy. The periodic cell has 216 sites and one guest for every 1.23 nm² of the boundary, 10.7 Å from its images. Its size is fixed, and its second boundary, whose atoms are held, is 12.3 Å away. The learned potential PET-MAD proposed forms at the boundary from 23 starts. r²SCAN relaxed 7 of those forms, mostly the likeliest to be lowest. The perfect crystal, in a cell of 108 sites, was searched likewise. The starts had the guest both on sites and in holes, and an atom that it replaces goes to the perfect crystal. A guest beside a vacancy wasn't tried, and a large one may lie lower there. Relaxations ran to 0.015 eV/Å, looser than the program's default, on 4 k-points with a Gaussian smearing of 0.25 eV. Each energy is a single point on 20 k-points, at a smearing of 0.15 eV, with a search for lower electronic states, extrapolated to no smearing. In those the program solves a few k-points and interpolates to the rest, which isn't its default, and the search's trials take a coarser mesh. The other cells' meshes are about as dense. The other methods are such single points on r²SCAN's lowest structures, scaled to their own volume of Rh: PBEsol (360 eV, lengths × 0.9943) and RPBE (360 eV, lengths × 1.0142). Neighbours are an element's atoms up to 1.25 times as far as its nearest. A segregation energy is a form's energy less that of the guest's lowest form in the perfect crystal, so a negative one means that the boundary binds it. Whether the guest would dissolve or precipitate isn't tested.", "known_errors": "In our tests on 14 cases in metals, twice the area moved the lowest segregation energy by 0.04 eV on average (6% of the mean size, and at most 0.20 eV), and the change in the work of separation by 0.05 eV on average (5% of the mean size, and at most 0.39 eV). Harder searches on other potentials found a form over 0.05 eV lower, in the bulk or at the boundary, in none of 40 random cases, and on the faces in 1 of 40.", "lab_check": "This sort missed its lab check, of segregation energies in metals. Differences between guests' enthalpies in one metal were off by 0.43 eV, or 139% of their measured size. The median of three of our higher-energy boundaries stood for a polycrystal. Ours is the lowest site's energy at 0 K, while a measurement is made hot, and averages over many sites.", "clean_boundary": {"method": "r²SCAN", "crystal": "fcc", "sigma": 9, "disorientation_deg": 38.94, "energy_J_m2": 1.258, "excess_volume_A": 0.16, "work_of_separation_J_m2": 4.35, "roomiest_hole_radius_A": 2.01, "roomiest_hole_radius_in_the_bulk_A": 1.9, "repeat_in_coincidence_cells": 1, "found_by": "A search of 1,774 trials on interatomic potentials, ranked by the learned PET-MAD, varied the grains' slide, the boundary's number of atoms and its repeat, at the crystal's composition. r²SCAN relaxed the lowest candidates, and this is the lowest of those that ended soundly, or the simplest that ties with it. Another form lies within 3% of its energy."}, "in_the_perfect_crystal": [{"form": "in place of Rh", "r²SCAN": {"site_without_the_guest": {"neighbours": "12 Rh at a mean 2.69 Å", "Voronoi_volume_A3": 13.7}, "guest_to_neighbours_A": {"Rh": [2.69, 2.69, 2.69, 2.69, 2.69, 2.69, 2.69, 2.69, 2.69, 2.69, 2.69, 2.69]}, "guest_Voronoi_volume_A3": 13.7, "largest_move_of_the_host_A": 0.03, "guest_Bader_charge_e": 1.62}}], "at_the_boundary": [{"form": "in place of Rh, 2.2 Å from the plane (the roomiest site)", "such_places_per_nm2": 6.53, "r²SCAN": {"site_without_the_guest": {"neighbours": "13 Rh at a mean 2.81 Å", "Voronoi_volume_A3": 15.2}, "guest_to_neighbours_A": {"Rh": [2.63, 2.63, 2.75, 2.77, 2.81, 2.81, 2.83, 2.83, 2.85, 2.85, 2.86, 2.86, 2.96]}, "guest_Voronoi_volume_A3": 15.1, "largest_move_of_the_host_A": 0.06, "guest_Bader_charge_e": 1.62, "segregation_energy_eV": -0.41}}, {"form": "in place of Rh, 1.1 Å from the plane", "such_places_per_nm2": 6.53, "r²SCAN": {"site_without_the_guest": {"neighbours": "12 Rh at a mean 2.72 Å", "Voronoi_volume_A3": 14.1}, "guest_to_neighbours_A": {"Rh": [2.58, 2.58, 2.59, 2.69, 2.69, 2.69, 2.69, 2.8, 2.8, 2.84, 2.86, 2.86]}, "guest_Voronoi_volume_A3": 14.2, "largest_move_of_the_host_A": 0.05, "guest_Bader_charge_e": 1.62, "segregation_energy_eV": -0.26}}, {"form": "in place of Rh, 3.4 Å from the plane", "such_places_per_nm2": 6.53, "r²SCAN": {"site_without_the_guest": {"neighbours": "12 Rh at a mean 2.69 Å", "Voronoi_volume_A3": 13.7}, "guest_to_neighbours_A": {"Rh": [2.66, 2.66, 2.67, 2.67, 2.68, 2.68, 2.68, 2.68, 2.71, 2.72, 2.72, 2.78]}, "guest_Voronoi_volume_A3": 13.8, "largest_move_of_the_host_A": 0.06, "guest_Bader_charge_e": 1.62, "segregation_energy_eV": -0.11}}, {"form": "in place of Rh, on the plane", "such_places_per_nm2": 6.53, "r²SCAN": {"site_without_the_guest": {"neighbours": "12 Rh at a mean 2.71 Å", "Voronoi_volume_A3": 14.0}, "guest_to_neighbours_A": {"Rh": [2.58, 2.58, 2.62, 2.62, 2.69, 2.69, 2.7, 2.7, 2.8, 2.8, 2.83, 2.83]}, "guest_Voronoi_volume_A3": 13.9, "largest_move_of_the_host_A": 0.06, "guest_Bader_charge_e": 1.61, "segregation_energy_eV": -0.01}}, {"form": "in place of Rh, 0.7 Å from the plane", "such_places_per_nm2": 6.53, "r²SCAN": {"site_without_the_guest": {"neighbours": "11 Rh at a mean 2.67 Å", "Voronoi_volume_A3": 13.9}, "guest_to_neighbours_A": {"Rh": [2.58, 2.58, 2.61, 2.64, 2.64, 2.64, 2.7, 2.7, 2.71, 2.71, 2.9]}, "guest_Voronoi_volume_A3": 14.1, "largest_move_of_the_host_A": 0.07, "guest_Bader_charge_e": 1.61, "segregation_energy_eV": 0.04}}, {"form": "in place of Rh, 2.2 Å from the plane", "such_places_per_nm2": 6.53, "r²SCAN": {"site_without_the_guest": {"neighbours": "11 Rh at a mean 2.65 Å", "Voronoi_volume_A3": 13.7}, "guest_to_neighbours_A": {"Rh": [2.6, 2.6, 2.64, 2.65, 2.66, 2.66, 2.66, 2.68, 2.68, 2.69, 2.69]}, "guest_Voronoi_volume_A3": 13.9, "largest_move_of_the_host_A": 0.06, "guest_Bader_charge_e": 1.62, "segregation_energy_eV": 0.09}}, {"form": "in place of Rh, 3.2 Å from the plane (the tightest site)", "such_places_per_nm2": 6.53, "r²SCAN": {"site_without_the_guest": {"neighbours": "11 Rh at a mean 2.64 Å", "Voronoi_volume_A3": 13.6}, "guest_to_neighbours_A": {"Rh": [2.56, 2.6, 2.63, 2.63, 2.64, 2.64, 2.65, 2.65, 2.7, 2.7, 2.71]}, "guest_Voronoi_volume_A3": 13.7, "largest_move_of_the_host_A": 0.08, "guest_Bader_charge_e": 1.61, "segregation_energy_eV": 0.33}}], "lowest_form": {"segregation_energy_eV": {"r²SCAN": -0.41, "PBEsol": -0.48, "RPBE": -0.36}, "agreement": "The methods agree on the sign. In r²SCAN, PBEsol and RPBE the boundary binds the guest. They span 0.12 eV, or 25% of the largest."}, "cohesion": {"method": "The cell is parted at the weakest cut that was found for the clean boundary (others may be as weak) by 13 Å of vacuum, with a dipole correction, and relaxed. The change in the work of separation is the guest's energy on the faces less that in its lowest form at the boundary (Rice and Wang's measure), so a positive one strengthens it and a negative one embrittles it. This is ideal brittle parting, with no plasticity, and it matters only as far as the guest gathers there. r²SCAN relaxed 3 of the potential's forms on the faces.", "lab_check": "This sort passed its lab check, of the sign of a guest's effect on cohesion in metals. Most of those measurements are loose, and the size of the change is unchecked.", "doubts": ["Some of these results are doubtful; see the notes after them."], "with_the_guest_in_its_lowest_form_on_or_just_under_either_face": {"form": "in place of Rh, 2.0 Å beneath the outermost plane of a face", "r²SCAN": {"site_without_the_guest": {"neighbours": "12 Rh at a mean 2.68 Å", "Voronoi_volume_A3": 13.6}, "guest_to_neighbours_A": {"Rh": [2.53, 2.53, 2.68, 2.68, 2.69, 2.71, 2.71, 2.72, 2.74, 2.74, 2.79, 2.79]}, "guest_Voronoi_volume_A3": 13.7, "largest_move_of_the_host_A": 0.06, "guest_Bader_charge_e": 1.67, "change_in_work_function_eV": -0.06, "segregation_energy_eV": -0.6}, "change_in_work_of_separation_eV_per_guest": {"r²SCAN": -0.19, "PBEsol": -0.12, "RPBE": -0.2}, "at_this_coverage": {"r²SCAN": {"J_m2": -0.02, "percent_of_the_clean_work": -0.6}}, "agreement": "The methods agree on the sign. In r²SCAN, PBEsol and RPBE it lowers the work of separation of the boundary. They span 0.08 eV, or 40% of the largest."}, "with_the_guest_left_where_that_cut_finds_it": "That cut misses the guest, which stays 3.3 Å under a face.", "notes_on_the_results": {"doubts": ["In r²SCAN, on the faces, the cell without the guest is magnetic, which may be an artefact.", "So its faces are metastable, and the value of a guest that disturbs them is unsure by up to about 0.5 eV."]}}, "structure": {"about": "The lowest form at the boundary, relaxed in r²SCAN, in Å, from the guest outwards. The boundary is normal to z.", "cell": [[10.75, 0.0, 0.0], [5.375, 11.402, 0.0], [0.0, 0.0, 24.504]], "atoms": "Ta 0.00 0.00 0.00; Rh -2.63 -0.01 -0.01; Rh 2.63 -0.01 -0.01; Rh 0.00 -2.49 -1.16; Rh 0.00 2.73 0.44; Rh 1.34 1.84 -1.65; Rh -1.34 1.84 -1.65; Rh 1.35 -2.22 1.12; Rh -1.35 -2.22 1.12; Rh 1.34 1.30 2.15; Rh -1.34 1.30 2.15; Rh -1.34 -0.61 -2.45; Rh 1.34 -0.61 -2.45; Rh 0.00 -0.86 2.83; Rh 2.69 -2.51 -1.17; Rh -2.69 -2.51 -1.17; Rh 2.68 2.74 0.47; Rh -2.69 2.74 0.47; Rh 2.69 -0.85 2.86; Rh -2.69 -0.85 2.85; Rh 0.00 1.26 -3.92; Rh 0.00 1.20 4.45; Rh 1.34 -4.51 -0.04; Rh -1.34 -4.51 -0.04; Rh 4.03 1.85 -1.65; Rh -4.03 1.85 -1.65; Rh 4.03 -2.23 1.13; Rh -4.03 -2.23 1.13; Rh 4.03 1.29 2.15; Rh -4.03 1.29 2.15; Rh -4.03 -0.61 -2.46; Rh 4.03 -0.61 -2.46; Rh 1.35 4.45 -1.01; Rh -1.35 4.45 -1.01; Rh 0.00 3.49 3.28; Rh 1.34 -3.11 -3.42; Rh -1.34 -3.11 -3.42; Rh 0.00 3.73 -3.13; Rh 0.00 -1.21 -4.73; Rh 2.69 1.26 -3.92; Rh -2.69 1.26 -3.92; Rh 0.00 -4.44 2.27; Rh 1.34 -2.94 3.91; Rh -1.35 -2.94 3.91; Rh 1.34 4.82 1.54; Rh -1.35 4.82 1.54; Rh 2.69 1.20 4.45; Rh -2.69 1.20 4.45; Rh -5.37 -0.01 -0.01; Rh 2.69 3.51 3.29; Rh -2.70 3.51 3.29; Rh 0.00 -5.07 -2.25; Rh 0.00 -1.24 5.41; Rh 2.70 3.75 -3.15; Rh -2.70 3.75 -3.15; Rh -2.70 -1.21 -4.75; Rh 2.70 -1.21 -4.75; Rh 2.70 -4.47 2.28; Rh -2.70 -4.46 2.28; Rh -5.38 -2.50 -1.17; Rh 5.37 2.72 0.46; Rh -4.03 -4.51 -0.04; Rh 4.03 4.45 -1.01; Rh -4.03 -3.11 -3.43; Rh 2.68 -5.05 -2.24; Rh -2.68 -5.05 -2.24; Rh -5.38 -0.85 2.85; Rh 2.69 -1.24 5.39; Rh -2.69 -1.24 5.39; Rh -4.03 -2.95 3.92; Rh 1.34 0.68 -6.21; Rh -1.34 0.68 -6.21; Rh 1.34 3.14 -5.40; Rh -1.35 3.14 -5.40; Rh 4.04 4.83 1.53; Rh 1.34 3.20 5.58; Rh -1.34 3.20 5.58; Rh 5.37 1.26 -3.93; Rh 0.00 -3.82 -5.61; Rh 1.34 0.66 6.65; Rh -1.34 0.66 6.65; Rh 5.37 1.20 4.44; Rh 0.00 -3.84 6.03; Rh 5.37 3.51 3.29; Rh 1.34 -1.93 -6.86; Rh -1.34 -1.93 -6.86; Rh 5.37 3.74 -3.14; Rh -5.38 -1.21 -4.73; Rh 1.34 5.64 -4.43; Rh -1.34 5.64 -4.43; Rh 2.69 -3.82 -5.61; Rh -2.69 -3.82 -5.61; Rh -5.38 -4.44 2.27; Rh -1.34 -5.69 4.44; Rh 1.34 -5.69 4.44; Rh -1.34 5.70 4.44; Rh 4.03 0.68 -6.22; Rh -4.03 0.69 -6.22; Rh 4.03 3.14 -5.41; Rh 4.03 3.20 5.58; Rh -2.69 -3.84 6.04; Rh 2.69 -3.84 6.04; Rh -5.38 -5.05 -2.24; Rh -5.38 -1.24 5.39; Rh 4.03 0.66 6.65; Rh -4.03 0.66 6.65; Rh 1.34 -1.96 7.53; Rh -1.35 -1.96 7.53; Rh -6.72 -4.51 -0.04; Rh 6.72 4.45 -1.01; Rh -6.72 -3.11 -3.43; Rh 4.03 -1.92 -6.86; Rh -4.03 -1.92 -6.86; Rh 4.03 5.64 -4.44; Rh 0.00 2.54 -7.83; Rh 0.00 2.60 7.83; Rh -4.03 -5.70 4.44; Rh -6.72 -2.95 3.92; Rh 0.00 -0.21 -8.33; Rh 0.00 5.04 -6.68; Rh 6.71 4.83 1.53; Rh 0.00 5.10 6.85; Rh 2.69 2.54 -7.83; Rh -2.69 2.54 -7.83; Rh -5.38 -3.82 -5.61; Rh 2.69 2.60 7.83; Rh -2.69 2.60 7.83; Rh 2.69 -0.21 -8.33; Rh -2.69 -0.21 -8.33; Rh 4.03 -1.96 7.52; Rh -4.03 -1.96 7.52; Rh 2.68 5.04 -6.68; Rh -2.69 5.04 -6.68; Rh 0.00 -0.06 8.83; Rh -5.37 -3.84 6.04; Rh 2.68 5.10 6.85; Rh -2.69 5.10 6.85; Rh 1.34 -4.36 -7.82; Rh -1.35 -4.36 -7.82; Rh 6.72 3.14 -5.41; Rh 2.69 -0.06 8.83; Rh -2.69 -0.06 8.83; Rh 6.72 3.20 5.58; Rh 1.34 -4.43 8.32; Rh -1.34 -4.43 8.32; Rh 1.34 -2.30 -9.40; Rh -1.34 -2.30 -9.40; Rh -4.03 -4.36 -7.82; Rh 6.72 5.64 -4.44; Rh 5.37 2.54 -7.84; Rh 5.37 2.60 7.83; Rh -5.38 -0.21 -8.33; Rh 5.37 5.04 -6.69; Rh 5.37 5.10 6.85; Rh 0.00 -2.56 9.80; Rh 1.34 1.26 -9.99; Rh -1.34 1.26 -9.99; Rh 1.34 4.75 -8.98; Rh -1.34 4.75 -8.98; Rh -4.03 -4.43 8.32; Rh 1.34 4.50 9.12; Rh -1.34 4.50 9.12; Rh 1.34 1.88 10.01; Rh -1.34 1.88 10.01; Rh -5.38 -0.06 8.82; Rh 2.69 -2.56 9.80; Rh -2.69 -2.56 9.80; Rh 4.03 -2.30 -9.40; Rh -4.03 -2.30 -9.40; Rh 4.03 1.26 -9.99; Rh -4.03 1.26 -9.99; Rh 4.03 4.75 -8.98; Rh 4.03 4.50 9.13; Rh 4.03 1.88 10.01; Rh -4.03 1.88 10.01; Rh 0.00 -4.44 -10.12; Rh 0.00 -0.95 -11.14; Rh 1.34 -0.66 11.08; Rh -1.35 -0.66 11.08; Rh -6.72 -4.36 -7.82; Rh 0.00 3.40 -10.71; Rh 2.69 -4.44 -10.12; Rh -2.69 -4.44 -10.12; Rh -5.38 -2.56 9.80; Rh 2.69 -0.95 -11.14; Rh -2.69 -0.95 -11.14; Rh 2.69 3.40 -10.71; Rh -2.69 3.40 -10.71; Rh -6.72 -4.43 8.32; Rh 0.00 -5.02 10.61; Rh 4.03 -0.66 11.08; Rh -4.03 -0.66 11.08; Rh 0.00 3.78 11.25; Rh 2.69 -5.01 10.60; Rh -2.69 -5.01 10.60; Rh 2.69 3.78 11.25; Rh -2.69 3.78 11.25; Rh 6.72 4.75 -8.98; Rh 6.72 4.50 9.13; Rh 0.00 1.34 12.21; Rh -5.38 -4.44 -10.12; Rh -5.38 -0.95 -11.14; Rh 5.37 3.40 -10.71; Rh 2.69 1.34 12.21; Rh -2.69 1.34 12.21; Rh -1.35 -3.16 12.23; Rh 1.34 -3.16 12.23; Rh -5.38 -5.01 10.60; Rh 5.37 3.78 11.25; Rh 1.34 5.49 -11.78; Rh -1.34 5.49 -11.78; Rh -4.03 -3.16 12.23; Rh 5.37 1.34 12.21; Rh 4.03 5.49 -11.78; Rh -6.72 -3.16 12.23; Rh 6.72 5.49 -11.78"}, "run_times": ["relaxations with the learned potential PET-MAD, which propose the guest's sites, 3 runs (108 to 216 atoms): 176 to 323 s each on 16 vCPUs (AMD EPYC, Intel Xeon).", "r²SCAN relaxation, 4 runs (108 to 109 atoms): 100 to 541 s each on 8 vCPUs (AMD EPYC).", "r²SCAN single point, with a search for lower electronic states, in the DFT code, 2 runs (108 to 216 atoms): 33 to 295 s each on one H200.", "r²SCAN single point, with a search for lower electronic states, in the DFT code, 6 runs (108 to 216 atoms): 37 to 346 s each on one H100.", "PBEsol stresses of the perfect crystal, for its lattice, in the DFT code (1 atoms): 6 s on 16 vCPUs (AMD EPYC).", "PBEsol single point, with a search for lower electronic states, in the DFT code, 2 runs (108 atoms): 144 to 240 s each on 8 vCPUs (AMD EPYC).", "RPBE stresses of the perfect crystal, for its lattice, in the DFT code (1 atoms): 5 s on 16 vCPUs (AMD EPYC).", "RPBE single point, with a search for lower electronic states, in the DFT code, 2 runs (108 atoms): 247 to 378 s each on 8 vCPUs (AMD EPYC).", "r²SCAN relaxation, 9 runs (216 atoms): 230 to 597 s each on 16 vCPUs (AMD EPYC, Intel Xeon).", "r²SCAN single point, with a search for lower electronic states, in the DFT code, 5 runs (216 atoms): 1,462 to 5,683 s each on 32 vCPUs (AMD EPYC, Intel Xeon).", "PBEsol single point, with a search for lower electronic states, in the DFT code, 3 runs (216 atoms): 36 to 65 s each on one H100.", "PBEsol single point, with a search for lower electronic states, in the DFT code, 2 runs (216 atoms): 39 to 53 s each on one H200.", "RPBE single point, with a search for lower electronic states, in the DFT code, 3 runs (216 atoms): 46 to 65 s each on one H100.", "RPBE single point, with a search for lower electronic states, in the DFT code, 2 runs (216 atoms): 44 to 57 s each on one H200.", "r²SCAN relaxation (216 atoms): 58 s on one H200.", "r²SCAN relaxation, 3 runs (216 atoms): 2,414 to 4,923 s each on 32 vCPUs (Intel Xeon 6975P-C, Intel Xeon Platinum 8488C).", "r²SCAN relaxation (216 atoms): 60 s on one H100."]}